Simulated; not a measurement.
{"material": "P6₃/mmc TaS₂(0001) on P4/nmm Bi₂OS₂(001)", "family": "metals on semiconductors and insulators", "design": {"substrate": "Bi2OS2", "film": "TaS2", "fit": 1}, "method": "One abrupt interface between two stoichiometric slabs in vacuum, at 0 K, with the film strained to the substrate. Indices are on the axes of each space group's standard setting. Each crystal was relaxed beforehand in r²SCAN+rVV10 in VASP. The learned potential PET-MAD ranked its faces and endings, and with D3 chose the arrangement, and but for magnetic metals and some other magnets set the film's thinning and inner displacements and each slab's far face, which DFT holds as they are. r²SCAN+rVV10 in our DFT code (PAW, 480 eV, dipole correction) relaxed up to 6 Å on each side of the interface, and the same atoms of each slab alone, for up to three pairs of endings. The values are those of the pair with the highest work of separation less the cost of its two cuts, which is the potential's less what the bare slabs gain in DFT. Band edges are those of the unstrained bulk crystals in HSE06, plus any spin–orbit shift, lined up by the atoms' potentials in each slab's middle, and followed to the interface along any field there. The spin–orbit shifts of Bi₂OS₂ are HSE06's own, on that build. They're how far the whole zone's edges move, against the mean potential, when the coupling is turned on.", "check_against_measurements": {"summary": "The barriers were compared with published measurements on 249 pairs, whatever face was measured and with a pair's two barriers related by its measured gap, and were 0.45 eV off for electrons and 0.53 for holes (root mean square), with the largest misses on wide gaps. Their differences between two substrates under one metal beat predicting none, though for electrons only narrowly without the gaps of over 5 eV, but those between two metals on one substrate didn't: they were 0.44 eV off against 0.38, though 70% of those measured at 0.2 eV or more had the right sign. The works were compared with those of 62 pairs, mostly from liquid drops on ceramics or glass and then raised by 28% (the median by which the solid metals' calculated surface energies exceed their liquids' measured surface tensions), and were 0.76 J/m² too high on average, most of all on nitrides, SiC and diamond, and their differences were worse than predicting none (1.04 against 0.54 J/m²). The dipole is unchecked. Where two metals' barriers were calculated to differ by 0.65 eV or more, the measured difference was typically a third of that, so a ranking of metals is the calculation's, and may not hold in real contacts. The 25 electron barriers that were calculated at 0.6 eV or less, with 1.5 eV or more for holes, were 0.5 eV too low on average. About a fifth of the library was added after this comparison: most of its magnets, ordered alloys and semimetals, every crystal of over 24 atoms, and those with Pr, Nd or a noble gas. Eleven electron barriers with those metals, seven of them Cr's, were then 0.77 eV off, or 0.43 without Cr on BN, which was 2.2 eV too low. Three more were stopped unfinished.", "properties": {"electron barrier": {"bar": "missed, with an error in a change of substrate of 0.63 eV, against a bar of 0.40 and 1.31 for predicting no change", "least_change_taken_as_resolved": "0.65 eV"}, "hole barrier": {"bar": "missed, with an error in a change of substrate of 0.80 eV, against a bar of 0.40 and 1.71 for predicting no change", "least_change_taken_as_resolved": "0.8 eV"}}, "failed": {"a barrier's change between two metals on one substrate": "an error of 0.44 eV, against a bar of 0.40 and 0.38 for predicting no change", "work of separation": "an error in a change of 1.04 J/m², against a bar of 0.45 and 0.54 for predicting no change"}}, "known_limit": "Against measurements of liquid metals on crystals with a gap, this method's works of separation did worse than predicting no change. They are those of ideal, clean faces, and can be many times the measured ones, above all on diamond, SiC and nitrides.", "warnings": ["Nothing tests how far the two crystals would react in time, or whether this interface could be grown. Other faces, endings or oxygen contents can give very different values."], "caution": "Some of these results are doubtful; see the notes after them.", "substrate": {"formula": "Bi2OS2", "space_group": "P4/nmm", "lattice_lengths_A": [3.951, 3.951, 13.92], "face": "(001)", "cells_in_the_ending": 1, "outer_planes_before_relaxing": "S, Bi at 0.4 Å, S at 2.9 Å", "on_the_relaxed_bare_face": "each element's outermost atom lies at a depth of 0.0 Å for S, 0.4 Å for Bi and 5.4 Å for O", "hse06_gap_eV": 0.66, "r2scan_rvv10_gap_without_spin_orbit_coupling_eV": 1.16, "spin_orbit_coupling_included": true, "bare_ionisation_energy_eV": 5.45, "bare_electron_affinity_eV": 4.79}, "film": {"formula": "TaS2", "space_group": "P6_3/mmc", "lattice_lengths_A": [3.322, 3.322, 12.152], "face": "(0001)", "cells_in_the_ending": 1, "outer_planes_before_relaxing": "S, Ta at 1.6 Å", "on_the_relaxed_bare_face": "each element's outermost atom lies at a depth of 0.0 Å for S and 1.6 Å for Ta", "note": "The lattice lengths are the unstrained crystal's, and the bare levels the strained film's.", "bare_work_function_eV": 6.08}, "fit": "5 cells of TaS₂(0001) on 3 of Bi₂OS₂(001), with [1-100] along [110], in 46.8 Å² and 90 atoms; the film is strained by +0.9% and −2.9% in the plane and +0.9% along its normal", "values": {"electron_barrier_eV": 0.64, "hole_barrier_eV": 0.03, "work_of_separation_J_per_m2": 0.39, "shortest_distance_across_A": 3.51, "interface_dipole_eV": 0.66}, "standard_errors": {"electron_barrier_eV": 0.2, "hole_barrier_eV": 0.2, "interface_dipole_eV": 0.2}, "definitions": {"electron_barrier_eV": "The substrate's conduction edge less the Fermi level.", "hole_barrier_eV": "The Fermi level less the substrate's valence edge.", "work_of_separation_J_per_m2": "The energy to part the interface into two relaxed slabs, with the film still strained.", "shortest_distance_across_A": "The shortest distance between an atom of the substrate and one of the film.", "interface_dipole_eV": "How far joining raises the film's levels against the substrate's, from where a common vacuum level puts them.", "standard_errors": "Rough allowances for tied endings, a field in a slab, charge in r²SCAN's bands or a semimetal's gap on the k-mesh. They aren't statistical, and leave out the method's own error."}, "search": ["the learned potential PET-MAD, with D3's dispersion, relaxed 32 placings, and has a work of separation of 0.51 J/m² for this one", "Bi₂OS₂ ends, before relaxing and in one cell of its face, in S, Bi at 0.4 Å, S at 2.9 Å", "TaS₂ ends, before relaxing and in one cell of its face, in S, Ta at 1.6 Å"], "other_endings": [], "bonding": "shortest distance across 3.51 Å (S–S, the film's atom first); contacts within 1.17 times their covalent radii and 0.7 Å of both atoms' shortest: none", "structure": {"cell_A": [[3.951, 3.951, 0.0], [-7.902, 3.951, 0.0], [0.0, 0.0, 50.4]], "symbols": "S Bi S Bi O O Bi S Bi S S Bi S Bi O O Bi S Bi S S Bi S Bi O O Bi S Bi S S Bi S Bi O O Bi S Bi S S Bi S Bi O O Bi S Bi S S Bi S Bi O O Bi S Bi S S Ta S S Ta S S Ta S S Ta S S Ta S S Ta S S Ta S S Ta S S Ta S S Ta S", "substrate_atoms": 60, "positions_from_the_learned_potential_A": [[-3.95, 5.93, 6.83], [-1.98, 3.95, 7.18], [-1.97, 3.95, 9.66], [-3.95, 5.93, 11.0], [-3.95, 3.95, 12.25], [-1.98, 5.93, 12.25], [-1.98, 3.95, 13.51], [-3.95, 5.93, 14.86], [-3.95, 5.93, 17.36], [-1.98, 3.95, 17.72], [-3.95, 5.93, 20.7], [-1.98, 3.95, 21.06], [-1.98, 3.95, 23.57], [-3.95, 5.93, 24.92], [-3.95, 3.95, 26.17], [-1.98, 5.93, 26.17], [-1.98, 3.95, 27.43], [-3.95, 5.93, 28.69], [-4.03, 5.94, 31.2], [-2.0, 3.92, 31.11], [0.0, 1.98, 6.83], [-5.93, 3.95, 7.18], [-5.93, 3.95, 9.66], [0.0, 1.98, 11.0], [0.0, 0.0, 12.25], [1.98, 1.98, 12.25], [-5.93, 3.95, 13.51], [0.0, 1.98, 14.86], [0.0, 1.98, 17.36], [-5.93, 3.95, 17.72], [0.0, 1.98, 20.7], [-5.93, 3.95, 21.06], [-5.93, 3.95, 23.57], [0.0, 1.98, 24.92], [0.0, 0.0, 26.17], [1.98, 1.98, 26.17], [-5.93, 3.95, 27.43], [0.0, 1.97, 28.7], [-0.08, 2.0, 31.21], [-5.9, 3.97, 31.12], [-3.95, 1.98, 6.83], [1.97, 3.95, 7.18], [1.98, 3.95, 9.66], [0.0, 5.93, 11.0], [0.0, 3.95, 12.25], [-1.98, 1.98, 12.25], [1.98, 3.95, 13.51], [0.0, 5.93, 14.86], [0.0, 5.93, 17.36], [1.98, 3.95, 17.72], [0.0, 5.93, 20.7], [1.98, 3.95, 21.06], [1.98, 3.95, 23.57], [0.0, 5.93, 24.92], [0.0, 3.95, 26.17], [-1.98, 1.98, 26.17], [1.98, 3.95, 27.43], [-0.01, 5.91, 28.68], [-3.99, 2.04, 31.19], [1.99, 3.96, 31.13], [-1.32, 6.58, 43.57], [-2.65, 5.26, 41.99], [-5.27, 2.63, 40.44], [-3.15, 7.13, 37.5], [-2.61, 5.3, 35.94], [-3.16, 7.13, 34.38], [0.26, 1.05, 43.57], [2.89, 3.68, 41.99], [0.26, 1.05, 40.44], [-1.56, 1.6, 37.5], [2.92, 3.72, 35.94], [-1.57, 1.61, 34.38], [-4.48, 5.79, 43.57], [-5.81, 4.47, 41.99], [-4.48, 5.79, 40.44], [1.6, 2.39, 37.5], [-5.77, 4.51, 35.94], [1.59, 2.38, 34.38], [-2.11, 3.42, 43.57], [-3.44, 2.09, 41.99], [-2.11, 3.42, 40.44], [-3.94, 3.98, 37.5], [-3.4, 2.14, 35.95], [-3.94, 3.97, 34.38], [1.05, 4.21, 43.57], [-0.28, 2.89, 41.99], [1.05, 4.21, 40.44], [-0.78, 4.77, 37.5], [-0.24, 2.93, 35.95], [-0.77, 4.77, 34.39]], "relaxed_positions_A": [[-3.95, 5.93, 6.83], [-1.98, 3.95, 7.18], [-1.97, 3.95, 9.66], [-3.95, 5.93, 11.0], [-3.95, 3.95, 12.25], [-1.98, 5.93, 12.25], [-1.98, 3.95, 13.51], [-3.95, 5.93, 14.86], [-3.95, 5.93, 17.36], [-1.98, 3.95, 17.72], [-3.95, 5.93, 20.7], [-1.98, 3.95, 21.06], [-1.98, 3.95, 23.57], [-3.95, 5.93, 24.92], [-3.95, 3.95, 26.17], [-1.98, 5.93, 26.17], [-1.98, 3.95, 27.43], [-3.95, 5.93, 28.75], [-3.95, 5.92, 31.24], [-1.99, 3.93, 31.43], [0.0, 1.98, 6.83], [-5.93, 3.95, 7.18], [-5.93, 3.95, 9.66], [0.0, 1.98, 11.0], [0.0, 0.0, 12.25], [1.98, 1.98, 12.25], [-5.93, 3.95, 13.51], [0.0, 1.98, 14.86], [0.0, 1.98, 17.36], [-5.93, 3.95, 17.72], [0.0, 1.98, 20.7], [-5.93, 3.95, 21.06], [-5.93, 3.95, 23.57], [0.0, 1.98, 24.92], [0.0, 0.0, 26.17], [1.98, 1.98, 26.17], [-5.93, 3.95, 27.43], [-0.0, 1.98, 28.75], [0.01, 1.97, 31.24], [-5.9, 3.97, 31.38], [-3.95, 1.98, 6.83], [1.97, 3.95, 7.18], [1.98, 3.95, 9.66], [0.0, 5.93, 11.0], [0.0, 3.95, 12.25], [-1.98, 1.98, 12.25], [1.98, 3.95, 13.51], [0.0, 5.93, 14.86], [0.0, 5.93, 17.36], [1.98, 3.95, 17.72], [0.0, 5.93, 20.7], [1.98, 3.95, 21.06], [1.98, 3.95, 23.57], [0.0, 5.93, 24.92], [0.0, 3.95, 26.17], [-1.98, 1.98, 26.17], [1.98, 3.95, 27.43], [-0.0, 5.92, 28.74], [-3.95, 1.97, 31.23], [1.98, 3.95, 31.4], [-1.37, 6.56, 43.77], [-2.7, 5.24, 42.19], [-5.32, 2.61, 40.64], [-3.15, 7.11, 37.74], [-2.6, 5.27, 36.18], [-3.16, 7.11, 34.61], [0.21, 1.03, 43.77], [2.83, 3.66, 42.19], [0.21, 1.03, 40.64], [-1.56, 1.59, 37.74], [2.91, 3.7, 36.18], [-1.56, 1.59, 34.61], [-4.53, 5.77, 43.77], [-5.86, 4.45, 42.19], [-4.53, 5.77, 40.64], [1.6, 2.37, 37.74], [-5.78, 4.48, 36.18], [1.6, 2.36, 34.61], [-2.16, 3.4, 43.77], [-3.49, 2.07, 42.19], [-2.16, 3.4, 40.64], [-3.94, 3.96, 37.74], [-3.38, 2.13, 36.18], [-3.94, 3.97, 34.61], [1.0, 4.19, 43.77], [-0.33, 2.87, 42.19], [1.0, 4.19, 40.64], [-0.77, 4.76, 37.74], [-0.24, 2.92, 36.18], [-0.76, 4.76, 34.61]], "largest_force_eV_per_A": 0.045}, "notes_on_the_results": {"warnings": ["The Fermi level has reached r²SCAN's own valence band, whose carriers hold it back, so the barriers are less sure. The edges are read just behind the relaxed atoms.", "The comparison with measurements had no search of the whole zone, and took every spin–orbit shift from r²SCAN, so it doesn't test how the edges of Bi₂OS₂ are found here."]}, "run_times": ["structure search with the learned potential PET-MAD and D3 (90 atoms): 130 s on 16 vCPUs (AMD EPYC).", "r²SCAN+rVV10 potentials and edges of a bulk crystal in our DFT code (10 atoms): 5 s on 16 vCPUs (AMD EPYC).", "HSE06 band edges of a bulk crystal in our DFT code (10 atoms): 9 s on 16 vCPUs (AMD EPYC).", "r²SCAN+rVV10 relaxation of a slab in our DFT code, 3 runs (30 to 90 atoms): 21 to 291 s each on 16 vCPUs (AMD EPYC, Intel Xeon).", "r²SCAN+rVV10 single point of a slab in our DFT code, 3 runs (30 to 90 atoms): 20 to 231 s each on 16 vCPUs (AMD EPYC, Intel Xeon).", "HSE06 band edges of Bi₂OS₂, at listed points and over the zone, in our DFT code (10 atoms): 23 s on 16 vCPUs (Intel Xeon).", "HSE06 band edges of Bi₂OS₂ over the zone, without and with spin–orbit coupling, each started from r²SCAN, in our DFT code (10 atoms): 63 s on 16 vCPUs (Intel Xeon)."]}